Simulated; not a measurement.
{"material": "P6₄22 TaSi₂(10-10) on I-42m Zr₃GeO₈(101)", "family": "metals on semiconductors and insulators", "design": {"substrate": "Zr3GeO8", "film": "TaSi2", "fit": 1}, "method": "One abrupt interface between two stoichiometric slabs in vacuum, at 0 K, with the film strained to the substrate. Indices are on the axes of each space group's standard setting. Each crystal was relaxed beforehand in r²SCAN+rVV10 in VASP. The learned potential PET-MAD ranked its faces and endings, and with D3 chose the arrangement, and but for magnetic metals and some other magnets set the film's thinning and inner displacements and each slab's far face, which DFT holds as they are. r²SCAN+rVV10 in our DFT code (PAW, 480 eV, dipole correction) relaxed up to 6 Å on each side of the interface, and the same atoms of each slab alone, for up to three pairs of endings. The values are those of the pair with the highest work of separation less the cost of its two cuts, which is the potential's less what the bare slabs gain in DFT. Band edges are those of the unstrained bulk crystals in HSE06, plus any spin–orbit shift from r²SCAN in VASP, lined up by the atoms' potentials in each slab's middle, and followed to the interface along any field there.", "check_against_measurements": {"summary": "The barriers were compared with published measurements on 249 pairs, whatever face was measured and with a pair's two barriers related by its measured gap, and were 0.45 eV off for electrons and 0.53 for holes (root mean square), with the largest misses on wide gaps. Their differences between two substrates under one metal beat predicting none, though for electrons only narrowly without the gaps of over 5 eV, but those between two metals on one substrate didn't: they were 0.44 eV off against 0.38, though 70% of those measured at 0.2 eV or more had the right sign. The works were compared with those of 62 pairs, mostly from liquid drops on ceramics or glass and then raised by 28% (the median by which the solid metals' calculated surface energies exceed their liquids' measured surface tensions), and were 0.76 J/m² too high on average, most of all on nitrides, SiC and diamond, and their differences were worse than predicting none (1.04 against 0.54 J/m²). The dipole is unchecked. Where two metals' barriers were calculated to differ by 0.65 eV or more, the measured difference was typically a third of that, so a ranking of metals is the calculation's, and may not hold in real contacts. The 25 electron barriers that were calculated at 0.6 eV or less, with 1.5 eV or more for holes, were 0.5 eV too low on average. About a fifth of the library was added after this comparison: most of its magnets, ordered alloys and semimetals, every crystal of over 24 atoms, and those with Pr, Nd or a noble gas. Eleven electron barriers with those metals, seven of them Cr's, were then 0.77 eV off, or 0.43 without Cr on BN, which was 2.2 eV too low. Three more were stopped unfinished.", "properties": {"electron barrier": {"bar": "missed, with an error in a change of substrate of 0.63 eV, against a bar of 0.40 and 1.31 for predicting no change", "least_change_taken_as_resolved": "0.65 eV"}, "hole barrier": {"bar": "missed, with an error in a change of substrate of 0.80 eV, against a bar of 0.40 and 1.71 for predicting no change", "least_change_taken_as_resolved": "0.8 eV"}}, "failed": {"a barrier's change between two metals on one substrate": "an error of 0.44 eV, against a bar of 0.40 and 0.38 for predicting no change", "work of separation": "an error in a change of 1.04 J/m², against a bar of 0.45 and 0.54 for predicting no change"}}, "known_limit": "Against measurements of liquid metals on crystals with a gap, this method's works of separation did worse than predicting no change. They are those of ideal, clean faces, and can be many times the measured ones, above all on diamond, SiC and nitrides. Our DFT code often warns that a k-mesh, which is shifted off Γ, lacks the crystal's symmetry. For 107 bulk crystals with that warning, the HSE06 gaps were within 0.1 eV of VASP's. Its effect on the slabs is untested.", "warnings": ["Nothing tests how far the two crystals would react in time, or whether this interface could be grown. Other faces, endings or oxygen contents can give very different values."], "caution": "Some of these results are doubtful; see the notes after them.", "substrate": {"formula": "Zr3GeO8", "space_group": "I-42m", "lattice_lengths_A": [5.009, 5.009, 10.454], "face": "(101)", "cells_in_the_ending": 1, "outer_planes_before_relaxing": "O, ZrO at 0.6 Å, ZrO at 1.5 Å, O at 1.8 Å (the cut goes through a plane of O₂, and leaves it partly filled, with O)", "on_the_relaxed_bare_face": "each element's outermost atom lies at a depth of 0.0 Å for O, 0.7 Å for Zr and 3.9 Å for Ge", "hse06_gap_eV": 5.72, "r2scan_rvv10_gap_without_spin_orbit_coupling_eV": 4.58, "spin_orbit_coupling_included": true, "bare_ionisation_energy_eV": 7.4, "bare_electron_affinity_eV": 1.69}, "film": {"formula": "TaSi2", "space_group": "P6_422", "lattice_lengths_A": [4.767, 4.767, 6.553], "face": "(10-10)", "cells_in_the_ending": 1, "outer_planes_before_relaxing": "Ta, Si₂ at 0.7 Å, Si at 1.3 Å, Ta₂ at 2.1 Å", "on_the_relaxed_bare_face": "each element's outermost atom lies at a depth of 0.0 Å for Ta and 0.3 Å for Si", "note": "The lattice lengths are the unstrained crystal's, and the bare levels the strained film's.", "bare_work_function_eV": 3.83}, "fit": "3 cells of TaSi₂(10-10) on 3 of Zr₃GeO₈(101), with [0001] along [11-1], in 87.1 Å² and 225 atoms; the film is strained by −2.4% and −4.8% in the plane and +1.6% along its normal", "values": {"electron_barrier_eV": 1.19, "hole_barrier_eV": 4.52, "work_of_separation_J_per_m2": 2.19, "shortest_distance_across_A": 1.76, "interface_dipole_eV": 0.95}, "standard_errors": {"work_of_separation_J_per_m2": 0.1, "electron_barrier_eV": 0.35, "hole_barrier_eV": 0.35, "interface_dipole_eV": 0.29, "shortest_distance_across_A": 0.01}, "definitions": {"electron_barrier_eV": "The substrate's conduction edge less the Fermi level.", "hole_barrier_eV": "The Fermi level less the substrate's valence edge.", "work_of_separation_J_per_m2": "The energy to part the interface into two relaxed slabs, with the film still strained.", "shortest_distance_across_A": "The shortest distance between an atom of the substrate and one of the film.", "interface_dipole_eV": "How far joining raises the film's levels against the substrate's, from where a common vacuum level puts them.", "standard_errors": "Rough allowances for tied endings, a field in a slab, charge in r²SCAN's bands or a semimetal's gap on the k-mesh. They aren't statistical, and leave out the method's own error."}, "search": ["the learned potential PET-MAD, with D3's dispersion, relaxed 48 placings of 6 pairs of endings, and has a work of separation of 2.50 J/m² for this one", "Zr₃GeO₈ ends, before relaxing and in one cell of its face, in O, ZrO at 0.6 Å, ZrO at 1.5 Å, O at 1.8 Å (the cut goes through a plane of O₂, and leaves it partly filled, with O)", "TaSi₂ ends, before relaxing and in one cell of its face, in Ta, Si₂ at 0.7 Å, Si at 1.3 Å, Ta₂ at 2.1 Å", "TaSi₂ is chiral, and the search may have laid it in either hand"], "other_endings": ["in the same DFT with Zr₃GeO₈ ending in ZrO, O₂ at 0.8 Å, Ge at 1.4 Å, O₂ at 2.0 Å, which ranks 0.03 J/m² behind: electron barrier 1.89 eV, hole barrier 3.83 eV, dipole +0.37 eV and work of separation 1.99 J/m², with a bare ionisation energy of 7.28 eV for Zr₃GeO₈ and Si–O nearest across (its joined cell's furthest atom, of Zr, moved 0.69 Å)", "in the same DFT with Zr₃GeO₈ ending in ZrO, O at 0.3 Å, ZrO at 1.2 Å, O₂ at 1.8 Å, which ranks 0.07 J/m² behind: electron barrier 1.66 eV, hole barrier 4.06 eV, dipole +0.44 eV and work of separation 1.96 J/m², with a bare ionisation energy of 7.44 eV for Zr₃GeO₈ and Si–O nearest across (its joined cell's furthest atom, of O, moved 0.85 Å)", "another pair of endings ties with the first, in this ranking or in the potential's alone, so its values could have come first"], "bonding": "shortest distance across 1.76 Å (Si–O, the film's atom first); contacts within 1.17 times their covalent radii and 0.7 Å of both atoms' shortest: Si–O 2.3 per nm² at 1.76 Å, Ta–O 4.6 per nm² at 1.95–2.35 Å, Si–Zr 4.6 per nm² at 2.69–3.23 Å", "structure": {"cell_A": [[-2.504, 5.796, 0.0], [-12.522, -5.796, 0.0], [0.0, 0.0, 44.8]], "symbols": "O Ge O O Zr O O Zr O O Zr O O Ge O O Zr O O Zr O O Zr O O Ge O O Zr O O Zr O O Zr O O Ge O O Zr O O Zr O O Zr O O Ge O O Zr O O Zr O O Zr O O Ge O O Zr O O Zr O O Zr O O Ge O O Zr O O Zr O O Zr O O Ge O O Zr O O Zr O O Zr O O Ge O O Zr O O Zr O O Zr O O Ge O O Zr O O Zr O O Zr O O Ge O O Zr O O Zr O O Zr O O Ge O O Zr O O Zr O O Zr O Si Si Si Ta Ta Si Si Si Ta Si Si Si Ta Ta Si Si Si Ta Si Si Si Ta Ta Si Si Si Ta Si Si Si Ta Ta Si Si Si Ta Si Si Si Ta Ta Si Si Si Ta Si Si Si Ta Ta Si Si Si Ta Si Si Si Ta Ta Si Si Si Ta Si Si Si Ta Ta Si Si Si Ta Si Si Si Ta Ta Si Si Si Ta", "substrate_atoms": 144, "positions_from_the_learned_potential_A": [[-8.96, 2.66, 6.95], [-5.45, -2.1, 7.89], [-0.92, -0.42, 8.07], [-8.43, 0.33, 8.15], [-4.92, 1.47, 8.49], [-6.35, 3.43, 8.51], [-3.89, 3.19, 9.46], [-2.52, -0.63, 9.62], [-6.5, 1.21, 9.91], [-8.97, 0.8, 10.59], [-7.46, 2.69, 10.89], [-5.96, 4.0, 11.23], [-3.56, 4.85, 11.43], [-5.02, 0.37, 11.95], [-6.08, 1.69, 12.52], [-8.5, 2.54, 12.61], [-5.01, 3.82, 13.09], [-8.95, 0.0, 13.32], [-1.52, -0.46, 14.04], [-7.51, 1.47, 14.21], [-6.53, 3.39, 14.39], [-3.94, 2.93, 15.1], [-5.01, -0.89, 15.34], [-8.5, 0.39, 15.82], [-6.08, 1.24, 15.91], [-5.01, 2.55, 16.47], [-6.08, 3.86, 17.03], [-3.49, 4.7, 17.12], [-7.51, 0.19, 17.6], [-8.95, 2.17, 17.84], [-6.53, 1.71, 18.56], [-5.01, -2.16, 18.73], [-4.02, -0.24, 18.9], [-3.96, 5.08, 19.59], [-4.97, 1.28, 19.86], [-8.51, 2.57, 20.36], [-6.1, 3.42, 20.5], [-2.54, -1.0, 20.94], [-8.65, 0.15, 21.51], [-6.06, 1.13, 21.78], [-7.5, 2.54, 22.09], [-3.96, 4.31, 22.3], [-4.1, -1.7, 23.21], [-10.01, -0.06, 23.12], [-8.72, 1.74, 23.51], [-6.14, 1.79, 24.55], [-4.92, 3.53, 24.2], [-3.48, 4.87, 24.7], [-3.95, 2.66, 6.95], [-2.95, 3.69, 7.89], [-10.94, -0.42, 8.07], [-3.42, 0.33, 8.15], [-12.43, -4.33, 8.49], [-13.86, -2.37, 8.51], [-11.41, -2.61, 9.46], [-12.54, -0.63, 9.62], [-1.49, 1.21, 9.91], [-3.96, 0.8, 10.59], [-2.45, 2.69, 10.89], [-13.47, -1.79, 11.23], [-11.07, -0.94, 11.43], [-12.54, -5.42, 11.95], [-1.07, 1.69, 12.52], [-3.49, 2.54, 12.61], [-12.52, -1.97, 13.09], [-3.94, 0.0, 13.32], [-11.54, -0.46, 14.04], [-2.5, 1.47, 14.21], [-1.52, 3.39, 14.39], [-11.45, -2.86, 15.1], [-2.5, 4.91, 15.34], [-3.49, 0.39, 15.82], [-1.07, 1.24, 15.91], [-12.52, -3.25, 16.47], [-13.59, -1.94, 17.03], [-11.0, -1.09, 17.12], [-2.5, 0.19, 17.6], [-3.94, 2.17, 17.84], [-1.52, 1.71, 18.56], [-2.5, 3.63, 18.73], [-14.04, -0.24, 18.9], [-11.43, -0.66, 19.67], [-12.5, -4.51, 19.75], [-3.46, 2.54, 20.35], [-13.63, -2.32, 20.54], [-12.5, -1.06, 21.01], [-3.65, 0.25, 21.55], [-1.01, 1.04, 21.49], [-2.41, 2.42, 22.17], [-11.39, -1.48, 22.35], [-13.99, -1.78, 23.25], [-5.14, 0.15, 23.34], [-3.93, 1.89, 23.5], [-1.34, 1.53, 23.86], [-12.73, -2.72, 24.59], [-11.12, -1.39, 25.19], [-11.46, -3.13, 6.95], [-10.46, -2.1, 7.89], [-5.93, -0.42, 8.07], [-13.44, 0.33, 8.15], [-9.93, 1.47, 8.49], [-8.85, -2.37, 8.51], [-6.4, -2.61, 9.46], [-7.53, -0.63, 9.62], [-11.5, 1.21, 9.91], [-11.47, -5.0, 10.59], [-9.96, -3.1, 10.89], [-8.46, -1.79, 11.23], [-6.06, -0.94, 11.43], [-10.03, 0.37, 11.95], [-11.09, 1.69, 12.52], [-11.0, -3.26, 12.61], [-7.51, -1.97, 13.09], [-13.96, 0.0, 13.32], [-6.53, -0.46, 14.04], [-10.02, -4.33, 14.21], [-9.03, -2.4, 14.39], [-6.44, -2.86, 15.1], [-10.02, -0.89, 15.34], [-13.51, 0.39, 15.82], [-11.09, 1.24, 15.91], [-7.51, -3.25, 16.47], [-8.58, -1.94, 17.03], [-5.99, -1.09, 17.12], [-12.52, 0.19, 17.6], [-11.45, -3.63, 17.84], [-9.03, -4.09, 18.56], [-10.02, -2.16, 18.73], [-9.03, -0.24, 18.9], [-6.41, -0.68, 19.69], [-10.02, 1.26, 19.82], [-11.04, -3.19, 20.35], [-8.61, -2.4, 20.48], [-7.52, -1.1, 20.97], [-13.52, 0.31, 21.54], [-10.97, 1.15, 21.72], [-10.08, -3.43, 22.1], [-6.49, -1.53, 22.39], [-9.05, -1.96, 23.29], [-12.57, -5.67, 23.1], [-11.34, -3.98, 23.6], [-11.07, 1.25, 24.34], [-7.43, -2.62, 24.26], [-6.45, -0.83, 24.87], [-11.96, -4.85, 37.85], [-11.24, -1.68, 37.85], [-2.42, 4.46, 37.38], [-10.1, -3.68, 36.57], [-13.1, -2.85, 36.57], [-12.85, -0.37, 36.01], [-11.05, -1.84, 35.14], [-12.15, -4.69, 35.14], [-10.77, 0.6, 34.51], [-10.18, -3.77, 33.84], [-13.02, -2.75, 33.84], [-12.86, -0.36, 33.22], [-12.24, -4.7, 32.42], [-10.96, -1.83, 32.43], [-10.78, 0.61, 31.71], [-13.09, -2.79, 30.98], [-10.11, -3.72, 30.99], [-12.87, -0.35, 30.37], [-12.29, -4.71, 29.65], [-10.92, -1.76, 29.68], [-2.44, 4.47, 29.1], [-10.15, -3.71, 28.28], [-13.04, -2.73, 28.26], [-12.94, -0.31, 27.45], [-10.88, -1.7, 26.9], [-12.28, -4.61, 26.79], [-10.94, 0.73, 26.27], [-3.61, -0.99, 37.85], [-2.89, 2.18, 37.85], [-6.59, 2.53, 37.38], [-1.75, 0.18, 36.57], [-4.75, 1.02, 36.57], [-4.51, 3.5, 36.01], [-2.7, 2.03, 35.14], [-3.81, -0.82, 35.14], [-2.42, 4.47, 34.51], [-1.83, 0.1, 33.84], [-4.68, 1.11, 33.84], [-4.51, 3.5, 33.22], [-3.9, -0.84, 32.42], [-2.61, 2.04, 32.43], [-2.42, 4.47, 31.71], [-4.74, 1.05, 30.98], [-1.77, 0.14, 30.98], [-4.5, 3.48, 30.4], [-3.92, -0.92, 29.69], [-2.58, 2.08, 29.65], [-6.57, 2.47, 29.11], [-1.83, 0.12, 28.26], [-4.69, 1.0, 28.24], [-4.53, 3.43, 27.52], [-2.54, 2.08, 26.74], [-3.88, -1.02, 26.71], [-2.57, 4.55, 26.38], [-7.79, -2.92, 37.85], [-7.06, 0.25, 37.85], [-10.77, 0.6, 37.38], [-5.92, -1.75, 36.57], [-8.93, -0.92, 36.57], [-8.68, 1.57, 36.01], [-6.87, 0.1, 35.14], [-7.98, -2.76, 35.14], [-6.6, 2.53, 34.51], [-6.01, -1.84, 33.84], [-8.85, -0.82, 33.84], [-8.68, 1.57, 33.22], [-8.07, -2.77, 32.42], [-6.79, 0.11, 32.43], [-6.58, 2.53, 31.71], [-8.92, -0.86, 31.01], [-5.93, -1.8, 31.01], [-8.68, 1.56, 30.4], [-8.1, -2.78, 29.7], [-6.76, 0.11, 29.67], [-10.78, 0.63, 29.08], [-5.94, -1.87, 28.34], [-8.87, -0.79, 28.3], [-8.78, 1.59, 27.34], [-6.5, -0.28, 26.54], [-8.11, -2.68, 26.9], [-6.56, 2.27, 26.41]], "relaxed_positions_A": [[-8.96, 2.66, 6.95], [-5.45, -2.1, 7.89], [-0.92, -0.42, 8.07], [-8.43, 0.33, 8.15], [-4.92, 1.47, 8.49], [-6.35, 3.43, 8.51], [-3.89, 3.19, 9.46], [-2.52, -0.63, 9.62], [-6.5, 1.21, 9.91], [-8.97, 0.8, 10.59], [-7.46, 2.69, 10.89], [-5.96, 4.0, 11.23], [-3.56, 4.85, 11.43], [-5.02, 0.37, 11.95], [-6.08, 1.69, 12.52], [-8.5, 2.54, 12.61], [-5.01, 3.82, 13.09], [-8.95, 0.0, 13.32], [-1.52, -0.46, 14.04], [-7.51, 1.47, 14.21], [-6.53, 3.39, 14.39], [-3.94, 2.93, 15.1], [-5.01, -0.89, 15.34], [-8.5, 0.39, 15.82], [-6.08, 1.24, 15.91], [-5.01, 2.55, 16.47], [-6.08, 3.86, 17.03], [-3.49, 4.7, 17.12], [-7.51, 0.19, 17.6], [-8.95, 2.17, 17.84], [-6.53, 1.71, 18.56], [-5.01, -2.16, 18.73], [-4.02, -0.24, 18.9], [-3.98, 5.06, 19.56], [-4.97, 1.29, 19.91], [-8.5, 2.55, 20.35], [-6.08, 3.41, 20.47], [-2.54, -1.01, 20.94], [-8.68, 0.14, 21.49], [-6.09, 1.12, 21.76], [-7.51, 2.55, 22.11], [-3.98, 4.31, 22.29], [-4.11, -1.71, 23.21], [-10.04, -0.05, 23.15], [-8.76, 1.76, 23.5], [-6.15, 1.76, 24.5], [-4.93, 3.48, 24.19], [-3.52, 4.85, 24.69], [-3.95, 2.66, 6.95], [-2.95, 3.69, 7.89], [-10.94, -0.42, 8.07], [-3.42, 0.33, 8.15], [-12.43, -4.33, 8.49], [-13.86, -2.37, 8.51], [-11.41, -2.61, 9.46], [-12.54, -0.63, 9.62], [-1.49, 1.21, 9.91], [-3.96, 0.8, 10.59], [-2.45, 2.69, 10.89], [-13.47, -1.79, 11.23], [-11.07, -0.94, 11.43], [-12.54, -5.42, 11.95], [-1.07, 1.69, 12.52], [-3.49, 2.54, 12.61], [-12.52, -1.97, 13.09], [-3.94, 0.0, 13.32], [-11.54, -0.46, 14.04], [-2.5, 1.47, 14.21], [-1.52, 3.39, 14.39], [-11.45, -2.86, 15.1], [-2.5, 4.91, 15.34], [-3.49, 0.39, 15.82], [-1.07, 1.24, 15.91], [-12.52, -3.25, 16.47], [-13.59, -1.94, 17.03], [-11.0, -1.09, 17.12], [-2.5, 0.19, 17.6], [-3.94, 2.17, 17.84], [-1.52, 1.71, 18.56], [-2.5, 3.63, 18.73], [-14.04, -0.24, 18.9], [-11.45, -0.66, 19.62], [-12.5, -4.51, 19.8], [-3.45, 2.53, 20.34], [-13.6, -2.34, 20.49], [-12.51, -1.04, 21.0], [-3.7, 0.21, 21.49], [-1.03, 1.02, 21.49], [-2.37, 2.44, 22.21], [-11.34, -1.45, 22.26], [-13.97, -1.78, 23.23], [-5.18, 0.15, 23.34], [-3.94, 1.87, 23.44], [-1.4, 1.52, 23.85], [-12.86, -2.73, 24.76], [-11.15, -1.4, 25.16], [-11.46, -3.13, 6.95], [-10.46, -2.1, 7.89], [-5.93, -0.42, 8.07], [-13.44, 0.33, 8.15], [-9.93, 1.47, 8.49], [-8.85, -2.37, 8.51], [-6.4, -2.61, 9.46], [-7.53, -0.63, 9.62], [-11.5, 1.21, 9.91], [-11.47, -5.0, 10.59], [-9.96, -3.1, 10.89], [-8.46, -1.79, 11.23], [-6.06, -0.94, 11.43], [-10.03, 0.37, 11.95], [-11.09, 1.69, 12.52], [-11.0, -3.26, 12.61], [-7.51, -1.97, 13.09], [-13.96, 0.0, 13.32], [-6.53, -0.46, 14.04], [-10.02, -4.33, 14.21], [-9.03, -2.4, 14.39], [-6.44, -2.86, 15.1], [-10.02, -0.89, 15.34], [-13.51, 0.39, 15.82], [-11.09, 1.24, 15.91], [-7.51, -3.25, 16.47], [-8.58, -1.94, 17.03], [-5.99, -1.09, 17.12], [-12.52, 0.19, 17.6], [-11.45, -3.63, 17.84], [-9.03, -4.09, 18.56], [-10.02, -2.16, 18.73], [-9.03, -0.24, 18.9], [-6.43, -0.69, 19.65], [-10.03, 1.27, 19.88], [-11.02, -3.21, 20.33], [-8.58, -2.41, 20.42], [-7.54, -1.09, 20.97], [-13.56, 0.29, 21.52], [-11.0, 1.16, 21.72], [-10.13, -3.4, 22.15], [-6.49, -1.51, 22.35], [-9.05, -1.95, 23.28], [-12.58, -5.66, 23.16], [-11.41, -3.93, 23.55], [-11.1, 1.25, 24.34], [-7.48, -2.62, 24.3], [-6.43, -0.85, 24.87], [-12.0, -4.88, 37.94], [-11.27, -1.71, 37.95], [-2.46, 4.43, 37.48], [-10.13, -3.71, 36.67], [-13.14, -2.88, 36.67], [-12.89, -0.4, 36.11], [-11.08, -1.87, 35.24], [-12.19, -4.72, 35.23], [-10.81, 0.57, 34.6], [-10.22, -3.8, 33.94], [-13.06, -2.79, 33.94], [-12.89, -0.4, 33.32], [-12.28, -4.73, 32.52], [-11.0, -1.86, 32.52], [-10.81, 0.57, 31.77], [-13.13, -2.83, 31.06], [-10.15, -3.74, 31.05], [-12.91, -0.38, 30.45], [-12.34, -4.76, 29.73], [-10.94, -1.78, 29.75], [-2.47, 4.44, 29.15], [-10.2, -3.74, 28.32], [-13.06, -2.75, 28.34], [-12.98, -0.36, 27.45], [-10.91, -1.75, 26.87], [-12.4, -4.67, 26.8], [-11.0, 0.67, 26.28], [-3.65, -1.02, 37.94], [-2.93, 2.15, 37.95], [-6.63, 2.5, 37.48], [-1.79, 0.15, 36.67], [-4.79, 0.98, 36.67], [-4.54, 3.47, 36.11], [-2.74, 2.0, 35.24], [-3.84, -0.86, 35.23], [-2.46, 4.43, 34.6], [-1.87, 0.06, 33.94], [-4.71, 1.08, 33.94], [-4.54, 3.47, 33.32], [-3.93, -0.87, 32.52], [-2.65, 2.01, 32.52], [-2.46, 4.44, 31.78], [-4.78, 1.01, 31.04], [-1.81, 0.11, 31.05], [-4.54, 3.45, 30.47], [-3.99, -0.96, 29.75], [-2.6, 2.06, 29.73], [-6.61, 2.43, 29.15], [-1.89, 0.08, 28.32], [-4.71, 0.96, 28.28], [-4.56, 3.38, 27.54], [-2.5, 2.06, 26.77], [-3.94, -1.07, 26.75], [-2.61, 4.5, 26.37], [-7.83, -2.95, 37.94], [-7.1, 0.22, 37.95], [-10.81, 0.56, 37.48], [-5.96, -1.78, 36.67], [-8.97, -0.95, 36.67], [-8.72, 1.53, 36.11], [-6.91, 0.06, 35.24], [-8.02, -2.79, 35.23], [-6.63, 2.5, 34.6], [-6.05, -1.87, 33.94], [-8.89, -0.85, 33.94], [-8.72, 1.54, 33.32], [-8.11, -2.8, 32.52], [-6.83, 0.07, 32.52], [-6.63, 2.49, 31.78], [-8.96, -0.9, 31.07], [-5.97, -1.83, 31.07], [-8.72, 1.53, 30.47], [-8.15, -2.81, 29.75], [-6.78, 0.09, 29.72], [-10.82, 0.6, 29.16], [-6.02, -1.9, 28.38], [-8.91, -0.81, 28.31], [-8.85, 1.58, 27.34], [-6.52, -0.28, 26.53], [-8.21, -2.72, 26.89], [-6.6, 2.24, 26.4]], "largest_force_eV_per_A": 0.072}, "notes_on_the_results": {"warnings": ["Zr₃GeO₈'s bare levels, and so the dipole, are those of its partly filled plane, and may be far from a real surface's. So may the line-up, where the crystals hardly bond.", "The crystals have begun to react or mix, and the values include that. These atoms have lost at least half of their shortest bonds to their own crystal, and are bonded to the other: 1 O of Zr₃GeO₈ (from Zr to Si)."]}, "run_times": ["structure search with the learned potential PET-MAD and D3 (225 atoms): 934 s on 16 vCPUs (AMD EPYC).", "r²SCAN+rVV10 potentials and edges of a bulk crystal in our DFT code (12 atoms): 9 s on 16 vCPUs (Intel Xeon).", "HSE06 band edges of a bulk crystal in our DFT code (12 atoms): 13 s on 16 vCPUs (AMD EPYC).", "r²SCAN+rVV10 relaxation of a slab in our DFT code, 7 runs (81 to 225 atoms): 126 to 3,663 s each on 16 vCPUs (AMD EPYC, Intel Xeon).", "r²SCAN+rVV10 single point of a slab in our DFT code, 7 runs (81 to 225 atoms): 59 to 522 s each on 16 vCPUs (AMD EPYC, Intel Xeon)."]}